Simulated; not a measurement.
{"series": "Vacancies, alone or with a guest, diffusing along the coincidence interface of NiAl(110) with bcc Ta(110)", "what_changes": "the moving element", "about": "These values are gathered from the members' own records, and the series may have further members that aren't given here. A pair of members is compared in the methods that have both. The methods disagree on it if two put it in opposite orders, each by more than any stated margin, and it's otherwise too close to tell if one is within that margin. Signs are counted likewise. A percentage is null where the mean size is within the margin. Agreement between methods doesn't show that they're right.", "quantities": [{"quantity": "migration barrier in the easiest direction, in eV", "methods_and_checks": ["r²SCAN forms and saddles in the DFT code, from a learned potential's search, with the other methods as single points on those structures, scaled to their own lattices. They're at 0 K, with one defect in a small periodic cell. Each migration barrier counts from the lowest state in its own cell, so an interface that binds the mover can have a higher one than the crystal and still carry more. A migration barrier leaves out the cost of forming the defect. Antisites weren't sought beside a guest, while one of the host's own defects stands for any small group that was found with that atom less or more. Guests weren't tried inside the liner or cap. This sort missed its lab check, of activation energies along wires' interfaces. Differences between liners or caps were off by 0.39 eV, or 128% of their measured size. Real liners and caps are often amorphous, and ours are crystals."], "members": [{"member": "the Al vacancy", "note": "At the interface its lowest form is Ni on Al and an empty site of Ni, which in r²SCAN is 0.77 eV under the lowest listed one with no antisite. In the perfect crystal its lowest form is Ni on Al and an empty site of Ni, which in r²SCAN is 0.48 eV under the lowest listed one with no antisite.", "r²SCAN": 1.86, "PBEsol": 1.7, "RPBE": 1.57}, {"member": "S in place of Ni, with one Ni vacancy", "note": "For S in place of Ni, with one Ni vacancy, at the interface: in this narrow cell it can travel through its periodic image, by a closed row of displaced atoms or by leaving a part of itself behind, which is no lone defect's route. Such forms, and the hops whose proposed paths do so, were set aside. For S in place of Ni, with one Ni vacancy, at the interface: its route along [001] passes a form with an atom on another element's site, and such routes weren't sought systematically. At the interface a lone Ni vacancy's lowest route passes through antisites in r²SCAN. Those weren't sought systematically beside the guest, so the guest's barrier may be too high, and its values don't compare with that vacancy's.", "r²SCAN": 2.37, "PBEsol": 2.29, "RPBE": 2.0}, {"member": "Cl in place of Ni, with one Ni vacancy", "note": "For Cl in place of Ni, with one Ni vacancy, at the interface: its route along [001] passes a form with an atom on another element's site, and such routes weren't sought systematically. At the interface a lone Ni vacancy's lowest route passes through antisites in r²SCAN. Those weren't sought systematically beside the guest, so the guest's barrier may be too high, and its values don't compare with that vacancy's.", "r²SCAN": 2.19, "PBEsol": 2.01, "RPBE": 1.85}, {"member": "the Ni vacancy", "r²SCAN": 1.44, "PBEsol": 1.31, "RPBE": 1.2}], "agreement": {"margin": 0.05, "all methods": {"on_each_member's_sign": {"agree": 4, "disagree": 0}, "on_each_pair's_order": {"agree": 6, "disagree": 0}}, "PBEsol against r²SCAN": {"on_each_member's_sign": {"agree": 4, "disagree": 0}, "on_each_pair's_order": {"agree": 6, "disagree": 0}, "mean_difference": -0.138, "mean_absolute_difference_as_percent_of_the_mean_size": 7.0, "mean_absolute_difference_in_changes_between_members_as_percent_of_their_mean_size": 10.6}, "RPBE against r²SCAN": {"on_each_member's_sign": {"agree": 4, "disagree": 0}, "on_each_pair's_order": {"agree": 6, "disagree": 0}, "mean_difference": -0.31, "mean_absolute_difference_as_percent_of_the_mean_size": 15.8, "mean_absolute_difference_in_changes_between_members_as_percent_of_their_mean_size": 14.1}}}, {"quantity": "segregation energy of the lowest state, in eV (negative where it's bound)", "methods_and_checks": ["r²SCAN forms and saddles in the DFT code, from a learned potential's search, with the other methods as single points on those structures, scaled to their own lattices. They're at 0 K, with one defect in a small periodic cell. Each migration barrier counts from the lowest state in its own cell, so an interface that binds the mover can have a higher one than the crystal and still carry more. A migration barrier leaves out the cost of forming the defect. Antisites weren't sought beside a guest, while one of the host's own defects stands for any small group that was found with that atom less or more. Guests weren't tried inside the liner or cap. This sort missed its lab check, of activation energies along wires' interfaces. Differences between liners or caps were off by 0.39 eV, or 128% of their measured size. Real liners and caps are often amorphous, and ours are crystals. "], "members": [{"member": "the Al vacancy", "note": "At the interface its lowest form is Ni on Al and an empty site of Ni, which in r²SCAN is 0.77 eV under the lowest listed one with no antisite. In the perfect crystal its lowest form is Ni on Al and an empty site of Ni, which in r²SCAN is 0.48 eV under the lowest listed one with no antisite.", "r²SCAN": -0.28, "PBEsol": -0.26, "RPBE": -0.2}, {"member": "S in place of Ni, with one Ni vacancy", "note": "For S in place of Ni, with one Ni vacancy, at the interface: in this narrow cell it can travel through its periodic image, by a closed row of displaced atoms or by leaving a part of itself behind, which is no lone defect's route. Such forms, and the hops whose proposed paths do so, were set aside. For S in place of Ni, with one Ni vacancy, at the interface: its route along [001] passes a form with an atom on another element's site, and such routes weren't sought systematically. At the interface a lone Ni vacancy's lowest route passes through antisites in r²SCAN. Those weren't sought systematically beside the guest, so the guest's barrier may be too high, and its values don't compare with that vacancy's.", "r²SCAN": -2.38, "PBEsol": -2.19, "RPBE": -2.0}, {"member": "Cl in place of Ni, with one Ni vacancy", "note": "For Cl in place of Ni, with one Ni vacancy, at the interface: its route along [001] passes a form with an atom on another element's site, and such routes weren't sought systematically. At the interface a lone Ni vacancy's lowest route passes through antisites in r²SCAN. Those weren't sought systematically beside the guest, so the guest's barrier may be too high, and its values don't compare with that vacancy's.", "r²SCAN": -1.49, "PBEsol": -1.4, "RPBE": -1.15}, {"member": "the Ni vacancy", "r²SCAN": 0.0, "PBEsol": 0.02, "RPBE": 0.02}], "agreement": {"margin": 0.05, "all methods": {"on_each_member's_sign": {"agree": 3, "disagree": 0, "too_close_to_tell": 1}, "on_each_pair's_order": {"agree": 6, "disagree": 0}}, "PBEsol against r²SCAN": {"on_each_member's_sign": {"agree": 3, "disagree": 0, "too_close_to_tell": 1}, "on_each_pair's_order": {"agree": 6, "disagree": 0}, "mean_difference": 0.08, "mean_absolute_difference_as_percent_of_the_mean_size": 7.7, "mean_absolute_difference_in_changes_between_members_as_percent_of_their_mean_size": 6.9}, "RPBE against r²SCAN": {"on_each_member's_sign": {"agree": 3, "disagree": 0, "too_close_to_tell": 1}, "on_each_pair's_order": {"agree": 6, "disagree": 0}, "mean_difference": 0.205, "mean_absolute_difference_as_percent_of_the_mean_size": 19.8, "mean_absolute_difference_in_changes_between_members_as_percent_of_their_mean_size": 16.0}}}, {"quantity": "migration barrier in the easiest direction less the perfect crystal's, in eV", "methods_and_checks": ["r²SCAN forms and saddles in the DFT code, from a learned potential's search, with the other methods as single points on those structures, scaled to their own lattices. They're at 0 K, with one defect in a small periodic cell. Each migration barrier counts from the lowest state in its own cell, so an interface that binds the mover can have a higher one than the crystal and still carry more. A migration barrier leaves out the cost of forming the defect. Antisites weren't sought beside a guest, while one of the host's own defects stands for any small group that was found with that atom less or more. Guests weren't tried inside the liner or cap. This sort missed its lab check, of activation energies along wires' interfaces. Differences between liners or caps were off by 0.39 eV, or 128% of their measured size. Real liners and caps are often amorphous, and ours are crystals."], "members": [{"member": "the Al vacancy", "note": "At the interface its lowest form is Ni on Al and an empty site of Ni, which in r²SCAN is 0.77 eV under the lowest listed one with no antisite. In the perfect crystal its lowest form is Ni on Al and an empty site of Ni, which in r²SCAN is 0.48 eV under the lowest listed one with no antisite.", "r²SCAN": -0.13, "PBEsol": -0.2, "RPBE": -0.07}, {"member": "S in place of Ni, with one Ni vacancy", "note": "For S in place of Ni, with one Ni vacancy, at the interface: in this narrow cell it can travel through its periodic image, by a closed row of displaced atoms or by leaving a part of itself behind, which is no lone defect's route. Such forms, and the hops whose proposed paths do so, were set aside. For S in place of Ni, with one Ni vacancy, at the interface: its route along [001] passes a form with an atom on another element's site, and such routes weren't sought systematically. At the interface a lone Ni vacancy's lowest route passes through antisites in r²SCAN. Those weren't sought systematically beside the guest, so the guest's barrier may be too high, and its values don't compare with that vacancy's.", "r²SCAN": -0.31, "PBEsol": -0.21, "RPBE": -0.31}, {"member": "Cl in place of Ni, with one Ni vacancy", "note": "For Cl in place of Ni, with one Ni vacancy, at the interface: its route along [001] passes a form with an atom on another element's site, and such routes weren't sought systematically. At the interface a lone Ni vacancy's lowest route passes through antisites in r²SCAN. Those weren't sought systematically beside the guest, so the guest's barrier may be too high, and its values don't compare with that vacancy's.", "r²SCAN": -0.84, "PBEsol": -0.78, "RPBE": -0.74}, {"member": "the Ni vacancy", "r²SCAN": -1.36, "PBEsol": -1.33, "RPBE": -1.18}], "agreement": {"margin": 0.05, "all methods": {"on_each_member's_sign": {"agree": 4, "disagree": 0}, "on_each_pair's_order": {"agree": 5, "disagree": 0, "too_close_to_tell": 1}}, "PBEsol against r²SCAN": {"on_each_member's_sign": {"agree": 4, "disagree": 0}, "on_each_pair's_order": {"agree": 5, "disagree": 0, "too_close_to_tell": 1}, "mean_difference": 0.03, "mean_absolute_difference_as_percent_of_the_mean_size": 9.8, "mean_absolute_difference_in_changes_between_members_as_percent_of_their_mean_size": 12.8}, "RPBE against r²SCAN": {"on_each_member's_sign": {"agree": 4, "disagree": 0}, "on_each_pair's_order": {"agree": 6, "disagree": 0}, "mean_difference": 0.085, "mean_absolute_difference_as_percent_of_the_mean_size": 12.9, "mean_absolute_difference_in_changes_between_members_as_percent_of_their_mean_size": 13.7}}}, {"quantity": "activation energy of that mover's dilute flux in the easiest direction less the perfect crystal's, in eV (with the segregation energy counted)", "methods_and_checks": ["r²SCAN forms and saddles in the DFT code, from a learned potential's search, with the other methods as single points on those structures, scaled to their own lattices. They're at 0 K, with one defect in a small periodic cell. Each migration barrier counts from the lowest state in its own cell, so an interface that binds the mover can have a higher one than the crystal and still carry more. A migration barrier leaves out the cost of forming the defect. Antisites weren't sought beside a guest, while one of the host's own defects stands for any small group that was found with that atom less or more. Guests weren't tried inside the liner or cap. This sort missed its lab check, of activation energies along wires' interfaces. Differences between liners or caps were off by 0.39 eV, or 128% of their measured size. Real liners and caps are often amorphous, and ours are crystals. "], "members": [{"member": "the Al vacancy", "note": "At the interface its lowest form is Ni on Al and an empty site of Ni, which in r²SCAN is 0.77 eV under the lowest listed one with no antisite. In the perfect crystal its lowest form is Ni on Al and an empty site of Ni, which in r²SCAN is 0.48 eV under the lowest listed one with no antisite.", "r²SCAN": -0.41, "PBEsol": -0.47, "RPBE": -0.28}, {"member": "S in place of Ni, with one Ni vacancy", "note": "For S in place of Ni, with one Ni vacancy, at the interface: in this narrow cell it can travel through its periodic image, by a closed row of displaced atoms or by leaving a part of itself behind, which is no lone defect's route. Such forms, and the hops whose proposed paths do so, were set aside. For S in place of Ni, with one Ni vacancy, at the interface: its route along [001] passes a form with an atom on another element's site, and such routes weren't sought systematically. At the interface a lone Ni vacancy's lowest route passes through antisites in r²SCAN. Those weren't sought systematically beside the guest, so the guest's barrier may be too high, and its values don't compare with that vacancy's.", "r²SCAN": -2.68, "PBEsol": -2.4, "RPBE": -2.31}, {"member": "Cl in place of Ni, with one Ni vacancy", "note": "For Cl in place of Ni, with one Ni vacancy, at the interface: its route along [001] passes a form with an atom on another element's site, and such routes weren't sought systematically. At the interface a lone Ni vacancy's lowest route passes through antisites in r²SCAN. Those weren't sought systematically beside the guest, so the guest's barrier may be too high, and its values don't compare with that vacancy's.", "r²SCAN": -2.33, "PBEsol": -2.19, "RPBE": -1.88}, {"member": "the Ni vacancy", "r²SCAN": -1.35, "PBEsol": -1.31, "RPBE": -1.16}], "agreement": {"margin": 0.05, "all methods": {"on_each_member's_sign": {"agree": 4, "disagree": 0}, "on_each_pair's_order": {"agree": 6, "disagree": 0}}, "PBEsol against r²SCAN": {"on_each_member's_sign": {"agree": 4, "disagree": 0}, "on_each_pair's_order": {"agree": 6, "disagree": 0}, "mean_difference": 0.1, "mean_absolute_difference_as_percent_of_the_mean_size": 7.7, "mean_absolute_difference_in_changes_between_members_as_percent_of_their_mean_size": 14.4}, "RPBE against r²SCAN": {"on_each_member's_sign": {"agree": 4, "disagree": 0}, "on_each_pair's_order": {"agree": 6, "disagree": 0}, "mean_difference": 0.285, "mean_absolute_difference_as_percent_of_the_mean_size": 16.8, "mean_absolute_difference_in_changes_between_members_as_percent_of_their_mean_size": 14.6}}}]}